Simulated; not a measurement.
{"material": "Pnma Ni₂Si(101) on P2₁/c As₂S₃(010)", "family": "metals on semiconductors and insulators", "design": {"substrate": "As2S3", "film": "Ni2Si", "fit": 1}, "method": "One abrupt interface between two stoichiometric slabs in vacuum, at 0 K, with the film strained to the substrate. Indices are on the axes of each space group's standard setting. Each crystal was relaxed beforehand in r²SCAN+rVV10 in VASP. The learned potential PET-MAD ranked its faces and endings, and with D3 chose the arrangement, and but for magnetic metals and some other magnets set the film's thinning and inner displacements and each slab's far face, which DFT holds as they are. r²SCAN+rVV10 in our DFT code (PAW, 480 eV, dipole correction) relaxed up to 6 Å on each side of the interface, and the same atoms of each slab alone, for up to three pairs of endings. The values are those of the pair with the highest work of separation less the cost of its two cuts, which is the potential's less what the bare slabs gain in DFT. Band edges are those of the unstrained bulk crystals in HSE06, plus any spin–orbit shift from r²SCAN in VASP, lined up by the atoms' potentials in each slab's middle, and followed to the interface along any field there.", "check_against_measurements": {"summary": "The barriers were compared with published measurements on 249 pairs, whatever face was measured and with a pair's two barriers related by its measured gap, and were 0.45 eV off for electrons and 0.53 for holes (root mean square), with the largest misses on wide gaps. Their differences between two substrates under one metal beat predicting none, though for electrons only narrowly without the gaps of over 5 eV, but those between two metals on one substrate didn't: they were 0.44 eV off against 0.38, though 70% of those measured at 0.2 eV or more had the right sign. The works were compared with those of 62 pairs, mostly from liquid drops on ceramics or glass and then raised by 28% (the median by which the solid metals' calculated surface energies exceed their liquids' measured surface tensions), and were 0.76 J/m² too high on average, most of all on nitrides, SiC and diamond, and their differences were worse than predicting none (1.04 against 0.54 J/m²). The dipole is unchecked. Where two metals' barriers were calculated to differ by 0.65 eV or more, the measured difference was typically a third of that, so a ranking of metals is the calculation's, and may not hold in real contacts. The 25 electron barriers that were calculated at 0.6 eV or less, with 1.5 eV or more for holes, were 0.5 eV too low on average. About a fifth of the library was added after this comparison: most of its magnets, ordered alloys and semimetals, every crystal of over 24 atoms, and those with Pr, Nd or a noble gas. Eleven electron barriers with those metals, seven of them Cr's, were then 0.77 eV off, or 0.43 without Cr on BN, which was 2.2 eV too low. Three more were stopped unfinished.", "properties": {"electron barrier": {"bar": "missed, with an error in a change of substrate of 0.63 eV, against a bar of 0.40 and 1.31 for predicting no change", "least_change_taken_as_resolved": "0.65 eV"}, "hole barrier": {"bar": "missed, with an error in a change of substrate of 0.80 eV, against a bar of 0.40 and 1.71 for predicting no change", "least_change_taken_as_resolved": "0.8 eV"}}, "failed": {"a barrier's change between two metals on one substrate": "an error of 0.44 eV, against a bar of 0.40 and 0.38 for predicting no change", "work of separation": "an error in a change of 1.04 J/m², against a bar of 0.45 and 0.54 for predicting no change"}}, "known_limit": "Against measurements of liquid metals on crystals with a gap, this method's works of separation did worse than predicting no change. They are those of ideal, clean faces, and can be many times the measured ones, above all on diamond, SiC and nitrides.", "warnings": ["Nothing tests how far the two crystals would react in time, or whether this interface could be grown. Other faces, endings or oxygen contents can give very different values."], "caution": "Some of these results are doubtful; see the notes after them.", "substrate": {"formula": "As2S3", "space_group": "P2_1/c", "lattice_lengths_A": [4.258, 9.609, 12.206], "face": "(010)", "cells_in_the_ending": 1, "outer_planes_before_relaxing": "S₂, As₂S at 0.9 Å, As₂S at 2.0 Å, S₂ at 2.7 Å", "on_the_relaxed_bare_face": "each element's outermost atom lies at a depth of 0.0 Å for S and 0.7 Å for As", "hse06_gap_eV": 2.7, "r2scan_rvv10_gap_without_spin_orbit_coupling_eV": 2.06, "spin_orbit_coupling_included": true, "bare_ionisation_energy_eV": 6.29, "bare_electron_affinity_eV": 3.59}, "film": {"formula": "Ni2Si", "space_group": "Pnma", "lattice_lengths_A": [4.913, 3.698, 6.996], "face": "(101)", "cells_in_the_ending": 1, "outer_planes_before_relaxing": "NiSi, Ni₂ at 0.5 Å, NiSi at 1.0 Å, NiSi at 2.1 Å", "on_the_relaxed_bare_face": "each element's outermost atom lies at a depth of 0.0 Å for Ni and 0.2 Å for Si", "note": "The lattice lengths are the unstrained crystal's, and the bare levels the strained film's.", "bare_work_function_eV": 4.93}, "fit": "3 cells of Ni₂Si(101) on 2 of As₂S₃(010), with [10-1] along [100], in 97.7 Å² and 188 atoms; the film is strained by +3.5% and −0.4% in the plane and −1.5% along its normal", "values": {"electron_barrier_eV": 1.51, "hole_barrier_eV": 1.2, "work_of_separation_J_per_m2": 1.26, "shortest_distance_across_A": 2.18, "interface_dipole_eV": -0.16}, "standard_errors": {}, "definitions": {"electron_barrier_eV": "The substrate's conduction edge less the Fermi level.", "hole_barrier_eV": "The Fermi level less the substrate's valence edge.", "work_of_separation_J_per_m2": "The energy to part the interface into two relaxed slabs, with the film still strained.", "shortest_distance_across_A": "The shortest distance between an atom of the substrate and one of the film.", "interface_dipole_eV": "How far joining raises the film's levels against the substrate's, from where a common vacuum level puts them."}, "search": ["the learned potential PET-MAD, with D3's dispersion, relaxed 48 placings of 3 pairs of endings, and has a work of separation of 1.44 J/m² for this one", "As₂S₃ ends, before relaxing and in one cell of its face, in S₂, As₂S at 0.9 Å, As₂S at 2.0 Å, S₂ at 2.7 Å", "Ni₂Si ends, before relaxing and in one cell of its face, in NiSi, Ni₂ at 0.5 Å, NiSi at 1.0 Å, NiSi at 2.1 Å"], "other_endings": ["in the same DFT with Ni₂Si ending in NiSi, Ni₂Si at 0.7 Å, Ni at 1.2 Å, NiSi at 2.2 Å, which ranks 0.28 J/m² behind: electron barrier 1.23 eV, hole barrier 1.47 eV, dipole +0.19 eV and work of separation 1.01 J/m², with a bare work function of 5.01 eV for Ni₂Si and Ni–S nearest across (its joined cell's furthest atom, of S, moved 0.95 Å)", "in the same DFT with Ni₂Si ending in Ni₂Si, NiSi at 0.8 Å, NiSi at 1.8 Å, Ni₂Si at 2.4 Å, which ranks 0.37 J/m² behind: electron barrier 1.12 eV, hole barrier 1.59 eV, dipole −0.01 eV and work of separation 1.06 J/m², with a bare work function of 4.70 eV for Ni₂Si and Ni–S nearest across (its joined cell's furthest atom, of S, moved 1.39 Å; less sure, for a rearranged joined cell and the start of a reaction or of mixing)"], "bonding": "shortest distance across 2.18 Å (Ni–S, the film's atom first); contacts within 1.17 times their covalent radii and 0.7 Å of both atoms' shortest: Ni–S 11.3 per nm² at 2.18–2.48 Å, Si–S 1.0 per nm² at 2.24 Å, Ni–As 4.1 per nm² at 2.39–2.47 Å, Si–As 1.0 per nm² at 2.66 Å", "structure": {"cell_A": [[8.516, 0.0, 0.0], [-0.088, 11.472, 0.0], [0.0, 0.0, 43.2]], "symbols": "S S As As S S As As S S S S As As S S As As S S S S As As S S As As S S S S As As S S As As S S S S As As S S As As S S S S As As S S As As S S S S As As S S As As S S S S As As S S As As S S Ni Si Ni Ni Ni Si Si Ni Ni Ni Si Ni Ni Si Ni Ni Ni Si Si Ni Ni Ni Si Ni Ni Si Ni Ni Ni Si Si Ni Ni Ni Si Ni Ni Si Ni Ni Ni Si Si Ni Ni Ni Si Ni Ni Si Ni Ni Ni Si Si Ni Ni Ni Si Ni Ni Si Ni Ni Ni Si Si Ni Ni Ni Si Ni Ni Si Ni Ni Ni Si Si Ni Ni Ni Si Ni Ni Si Ni Ni Ni Si Si Ni Ni Ni Si Ni Ni Si Ni Ni Ni Si Si Ni Ni Ni Si Ni", "substrate_atoms": 80, "positions_from_the_learned_potential_A": [[0.11, 9.72, 6.78], [0.16, 4.65, 6.88], [1.6, 11.31, 7.46], [1.66, 3.08, 7.56], [2.47, 7.18, 7.78], [0.38, 1.44, 8.5], [3.75, 8.82, 8.76], [3.77, 5.61, 8.82], [2.23, 10.38, 9.41], [2.28, 4.01, 9.53], [2.02, 7.48, 11.59], [2.08, 1.14, 11.77], [0.55, 5.89, 12.32], [0.57, 2.69, 12.44], [3.93, 10.07, 12.59], [1.84, 4.33, 13.42], [2.65, 8.43, 13.56], [2.72, 0.15, 13.69], [4.16, 6.88, 14.24], [4.2, 1.75, 14.42], [-0.03, 9.72, 16.39], [0.0, 4.6, 16.57], [1.45, 11.32, 17.12], [1.51, 3.04, 17.25], [2.33, 7.14, 17.39], [0.24, 1.4, 18.23], [3.6, 8.78, 18.37], [3.62, 5.58, 18.49], [2.09, 10.33, 19.04], [2.14, 3.99, 19.22], [1.7, 7.37, 21.91], [1.63, 1.08, 21.71], [0.56, 5.58, 22.63], [0.01, 2.52, 22.32], [3.66, 10.05, 22.55], [2.17, 4.3, 23.57], [2.82, 8.24, 23.69], [2.7, 0.31, 23.6], [4.58, 6.79, 23.86], [4.43, 1.85, 23.89], [4.37, 9.72, 6.78], [4.42, 4.65, 6.88], [5.86, 11.31, 7.46], [5.92, 3.08, 7.56], [6.73, 7.18, 7.78], [4.64, 1.44, 8.5], [8.01, 8.82, 8.76], [8.03, 5.61, 8.82], [6.49, 10.38, 9.41], [6.54, 4.01, 9.53], [6.28, 7.48, 11.59], [6.34, 1.14, 11.77], [4.81, 5.89, 12.32], [4.83, 2.69, 12.44], [8.18, 10.07, 12.59], [6.1, 4.33, 13.42], [6.91, 8.43, 13.56], [6.98, 0.15, 13.69], [8.42, 6.88, 14.24], [8.46, 1.75, 14.42], [4.23, 9.72, 16.39], [4.26, 4.6, 16.57], [5.7, 11.32, 17.12], [5.77, 3.04, 17.25], [6.59, 7.14, 17.39], [4.5, 1.4, 18.23], [7.86, 8.78, 18.37], [7.88, 5.58, 18.49], [6.35, 10.33, 19.04], [6.4, 3.99, 19.22], [6.79, 7.25, 21.12], [6.93, 1.26, 21.37], [5.08, 6.08, 21.58], [5.06, 2.5, 21.73], [0.23, 10.04, 24.02], [6.07, 4.27, 22.64], [6.77, 8.69, 24.04], [6.7, 11.18, 24.08], [7.84, 6.05, 24.86], [7.8, 2.4, 24.87], [3.74, 4.25, 36.42], [7.55, 6.17, 36.19], [0.27, 4.26, 36.03], [2.18, 6.15, 36.07], [6.27, 4.25, 35.83], [4.7, 6.16, 35.74], [2.17, 4.24, 34.78], [0.46, 6.18, 34.33], [4.5, 4.25, 34.11], [6.32, 6.16, 34.07], [7.66, 4.26, 33.92], [2.82, 6.16, 33.57], [1.11, 4.26, 32.7], [4.74, 6.16, 32.4], [6.08, 4.25, 32.21], [7.95, 6.17, 32.15], [3.5, 4.25, 31.85], [1.75, 6.18, 31.56], [7.91, 4.25, 30.81], [6.15, 6.17, 30.47], [1.69, 4.26, 30.2], [3.58, 6.17, 30.15], [4.91, 4.25, 29.99], [0.01, 6.16, 29.68], [6.81, 4.25, 28.75], [1.96, 6.16, 28.49], [3.34, 4.26, 28.34], [5.19, 6.17, 28.19], [0.68, 4.24, 27.97], [7.45, 6.15, 27.64], [5.0, 4.26, 26.73], [3.33, 6.11, 26.61], [7.4, 4.25, 26.2], [0.9, 6.16, 26.35], [2.11, 4.28, 25.79], [5.72, 6.2, 25.71], [3.71, 8.07, 36.42], [7.52, 9.99, 36.19], [0.24, 8.09, 36.03], [2.15, 9.98, 36.07], [6.24, 8.07, 35.83], [4.67, 9.99, 35.74], [2.14, 8.07, 34.78], [0.43, 10.0, 34.33], [4.47, 8.07, 34.11], [6.29, 9.99, 34.07], [7.63, 8.08, 33.92], [2.79, 9.98, 33.57], [1.09, 8.09, 32.7], [4.72, 9.98, 32.4], [6.05, 8.07, 32.21], [7.92, 9.99, 32.15], [3.47, 8.07, 31.85], [1.72, 10.0, 31.56], [7.88, 8.08, 30.81], [6.12, 10.0, 30.5], [1.64, 8.08, 30.22], [3.53, 9.99, 30.15], [4.89, 8.08, 29.98], [-0.04, 9.99, 29.67], [6.8, 8.09, 28.75], [1.91, 10.0, 28.45], [3.26, 8.08, 28.35], [5.16, 9.97, 28.27], [0.62, 8.1, 28.02], [7.49, 9.99, 27.57], [4.98, 8.08, 26.82], [3.38, 10.01, 26.62], [7.48, 8.0, 26.16], [0.83, 9.99, 26.2], [2.13, 8.09, 26.26], [5.87, 9.95, 25.93], [3.77, 0.42, 36.42], [7.58, 2.34, 36.19], [0.3, 0.44, 36.03], [2.21, 2.33, 36.07], [6.3, 0.42, 35.83], [4.73, 2.34, 35.74], [2.2, 0.42, 34.78], [0.49, 2.35, 34.33], [4.53, 0.42, 34.11], [6.35, 2.34, 34.07], [7.69, 0.43, 33.92], [2.85, 2.33, 33.57], [1.14, 0.44, 32.7], [4.77, 2.34, 32.4], [6.11, 0.43, 32.21], [7.98, 2.34, 32.15], [3.52, 0.42, 31.85], [1.78, 2.35, 31.56], [7.94, 0.43, 30.81], [6.18, 2.35, 30.46], [1.71, 0.43, 30.21], [3.6, 2.33, 30.14], [4.94, 0.43, 29.98], [0.06, 2.35, 29.69], [6.86, 0.42, 28.75], [2.0, 2.36, 28.46], [3.33, 0.45, 28.34], [5.21, 2.32, 28.17], [0.68, 0.42, 28.0], [7.51, 2.37, 27.66], [5.07, 0.4, 26.82], [3.35, 2.45, 26.56], [7.47, 0.51, 26.19], [0.92, 2.35, 26.3], [2.21, 0.43, 26.25], [5.72, 2.32, 25.69]], "relaxed_positions_A": [[0.11, 9.72, 6.78], [0.16, 4.65, 6.88], [1.6, 11.31, 7.46], [1.66, 3.08, 7.56], [2.47, 7.18, 7.78], [0.38, 1.44, 8.5], [3.75, 8.82, 8.76], [3.77, 5.61, 8.82], [2.23, 10.38, 9.41], [2.28, 4.01, 9.53], [2.02, 7.48, 11.59], [2.08, 1.14, 11.77], [0.55, 5.89, 12.32], [0.57, 2.69, 12.44], [3.93, 10.07, 12.59], [1.84, 4.33, 13.42], [2.65, 8.43, 13.56], [2.72, 0.15, 13.69], [4.16, 6.88, 14.24], [4.2, 1.75, 14.42], [-0.03, 9.72, 16.39], [0.0, 4.6, 16.57], [1.45, 11.32, 17.12], [1.51, 3.04, 17.25], [2.33, 7.14, 17.39], [0.24, 1.4, 18.23], [3.6, 8.78, 18.37], [3.62, 5.58, 18.49], [2.09, 10.33, 19.04], [2.14, 3.99, 19.22], [1.7, 7.33, 21.84], [1.64, 1.1, 21.63], [0.61, 5.48, 22.6], [0.01, 2.53, 22.23], [3.69, 10.04, 22.55], [2.26, 4.28, 23.57], [2.78, 8.23, 23.63], [2.66, 0.32, 23.54], [4.63, 6.87, 23.87], [4.55, 1.69, 23.85], [4.37, 9.72, 6.78], [4.42, 4.65, 6.88], [5.86, 11.31, 7.46], [5.92, 3.08, 7.56], [6.73, 7.18, 7.78], [4.64, 1.44, 8.5], [8.01, 8.82, 8.76], [8.03, 5.61, 8.82], [6.49, 10.38, 9.41], [6.54, 4.01, 9.53], [6.28, 7.48, 11.59], [6.34, 1.14, 11.77], [4.81, 5.89, 12.32], [4.83, 2.69, 12.44], [8.18, 10.07, 12.59], [6.1, 4.33, 13.42], [6.91, 8.43, 13.56], [6.98, 0.15, 13.69], [8.42, 6.88, 14.24], [8.46, 1.75, 14.42], [4.23, 9.72, 16.39], [4.26, 4.6, 16.57], [5.7, 11.32, 17.12], [5.77, 3.04, 17.25], [6.59, 7.14, 17.39], [4.5, 1.4, 18.23], [7.86, 8.78, 18.37], [7.88, 5.58, 18.49], [6.35, 10.33, 19.04], [6.4, 3.99, 19.22], [6.81, 7.24, 21.12], [6.91, 1.29, 21.26], [5.1, 6.08, 21.59], [5.05, 2.52, 21.71], [0.29, 9.99, 24.07], [6.02, 4.26, 22.71], [6.78, 8.68, 24.01], [6.74, 11.16, 24.03], [7.86, 6.05, 24.8], [7.8, 2.38, 24.87], [3.76, 4.25, 36.48], [7.57, 6.17, 36.25], [0.29, 4.27, 36.09], [2.2, 6.16, 36.13], [6.29, 4.25, 35.89], [4.72, 6.17, 35.8], [2.19, 4.25, 34.84], [0.48, 6.18, 34.39], [4.52, 4.25, 34.17], [6.34, 6.17, 34.13], [7.68, 4.26, 33.98], [2.84, 6.16, 33.63], [1.14, 4.27, 32.76], [4.77, 6.17, 32.46], [6.1, 4.26, 32.27], [7.97, 6.17, 32.21], [3.52, 4.25, 31.91], [1.77, 6.18, 31.62], [7.88, 4.26, 30.84], [6.12, 6.17, 30.54], [1.65, 4.27, 30.26], [3.57, 6.17, 30.18], [4.9, 4.26, 29.99], [-0.01, 6.17, 29.69], [6.85, 4.26, 28.77], [1.96, 6.16, 28.53], [3.34, 4.27, 28.35], [5.2, 6.18, 28.22], [0.72, 4.25, 27.96], [7.47, 6.16, 27.64], [5.0, 4.26, 26.76], [3.32, 6.11, 26.64], [7.43, 4.26, 26.17], [0.89, 6.19, 26.33], [2.1, 4.29, 25.8], [5.73, 6.18, 25.76], [3.73, 8.08, 36.48], [7.54, 10.0, 36.25], [0.27, 8.09, 36.09], [2.17, 9.98, 36.13], [6.27, 8.08, 35.89], [4.69, 9.99, 35.8], [2.16, 8.07, 34.84], [0.45, 10.01, 34.39], [4.49, 8.08, 34.17], [6.31, 9.99, 34.13], [7.65, 8.09, 33.98], [2.81, 9.99, 33.63], [1.11, 8.09, 32.76], [4.74, 9.99, 32.46], [6.07, 8.08, 32.27], [7.94, 10.0, 32.21], [3.49, 8.08, 31.91], [1.74, 10.01, 31.62], [7.86, 8.09, 30.84], [6.09, 10.0, 30.56], [1.61, 8.09, 30.27], [3.53, 9.99, 30.19], [4.88, 8.09, 29.99], [-0.05, 10.0, 29.69], [6.82, 8.08, 28.79], [1.92, 10.0, 28.52], [3.26, 8.09, 28.36], [5.18, 9.98, 28.28], [0.66, 8.11, 27.99], [7.47, 10.0, 27.59], [4.99, 8.09, 26.83], [3.36, 10.0, 26.65], [7.41, 8.03, 26.22], [0.84, 9.99, 26.22], [2.15, 8.09, 26.21], [5.87, 9.97, 25.91], [3.79, 0.43, 36.48], [7.6, 2.35, 36.25], [0.32, 0.44, 36.09], [2.23, 2.34, 36.13], [6.32, 0.43, 35.89], [4.75, 2.35, 35.8], [2.22, 0.43, 34.84], [0.51, 2.36, 34.39], [4.55, 0.43, 34.17], [6.37, 2.35, 34.13], [7.71, 0.44, 33.98], [2.87, 2.34, 33.63], [1.17, 0.44, 32.76], [4.79, 2.34, 32.46], [6.13, 0.43, 32.27], [8.0, 2.35, 32.21], [3.55, 0.43, 31.91], [1.8, 2.36, 31.62], [7.91, 0.43, 30.84], [6.15, 2.36, 30.53], [1.67, 0.45, 30.26], [3.6, 2.35, 30.18], [4.94, 0.43, 29.99], [0.03, 2.35, 29.7], [6.88, 0.44, 28.79], [1.99, 2.36, 28.52], [3.32, 0.45, 28.35], [5.23, 2.33, 28.21], [0.72, 0.4, 27.97], [7.5, 2.37, 27.65], [5.05, 0.4, 26.82], [3.34, 2.45, 26.61], [7.44, 0.5, 26.21], [0.93, 2.34, 26.32], [2.23, 0.44, 26.2], [5.73, 2.34, 25.75]], "largest_force_eV_per_A": 0.047}, "notes_on_the_results": {"warnings": ["The joined cell has rearranged, moving an atom of S in As₂S₃ by 2.0 Å, and another search could end elsewhere.", "The crystals have begun to react or mix, and the values include that. These atoms have lost at least half of their shortest bonds to their own crystal, and are bonded to the other: 1 S of As₂S₃ (from As to Si), 1 As of As₂S₃ (from S to Ni) and 2 S of As₂S₃ (from As to Ni)."]}, "run_times": ["structure search with the learned potential PET-MAD and D3 (188 atoms): 391 s on 16 vCPUs (Intel Xeon).", "r²SCAN+rVV10 potentials and edges of a bulk crystal in our DFT code (20 atoms): 8 s on 16 vCPUs (AMD EPYC).", "HSE06 band edges of a bulk crystal in our DFT code (20 atoms): 20 s on 16 vCPUs (AMD EPYC).", "r²SCAN+rVV10 relaxation of a slab in our DFT code, 7 runs (80 to 188 atoms): 55 to 1,436 s each on 16 vCPUs (AMD EPYC, Intel Xeon).", "r²SCAN+rVV10 single point of a slab in our DFT code, 3 runs (188 atoms): 268 to 653 s each on 60 vCPUs (AMD EPYC, Intel Xeon).", "r²SCAN+rVV10 single point of a slab in our DFT code, 4 runs (80 to 108 atoms): 77 to 262 s each on 16 vCPUs (AMD EPYC)."]}